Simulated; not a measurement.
{"title": "P dissolved in Ta, between its sites and at its vacancies", "series": ["Light impurities in Ta, at vacancies", "Light impurities in Ta, between the sites", "P in elemental metals, at vacancies", "P in elemental metals, between the sites"], "method": "Plane-wave PAW DFT in VASP 6.6.1, in a neutral periodic cell of the ideal crystal, of fixed size, with no spin–orbit coupling. The supercells have no spin, though PBEsol tested the guest's main structures for a moment. The learned potentials PET-OMat-S 1.0 and PET-MAD-S 1.6 proposed structures and shaped the optimiser's steps, and give none of the values. r²SCAN relaxed them with quicker settings: a coarse 2×2×2 k-mesh, a smearing of 0.2 eV, a cutoff of 400 eV, and softer PAW datasets, some with fewer semicore shells. Those also gave the guest's force constants, by central differences with the host held still. Its final energies are single points at 500 eV, with the recommended or harder datasets, on a 4×4×4 mesh in the coarse mesh's density (Harris's energy), extrapolated from a smearing of 0.1 eV to none. For those each structure was given any symmetry that it had within 0.1 Å, and stretched to those datasets' lattice, which was relaxed at 800 eV. r²SCAN+rVV10, PBEsol and RPBE gave single points at those structures on the coarse mesh, stretched to each one's own lattice (for r²SCAN+rVV10 only to first order, by the pressure), and take r²SCAN's correction for the mesh and its force constants. Each relaxed its own gases and elements.", "search": "Each potential relaxed the guest from starts all over the crystal and within 2.8 Å of each vacancy, and shook the lowest forms. r²SCAN screened the unlike low ones by single points, and relaxed the likeliest. A lower form can be missed, and the guest meets no other defect or guest. Twenty random cases were searched again, harder and from another seed but with the same potentials. They gave no lower interstitial, and one trap that was 0.04 eV lower. ", "definitions": "A solution energy is that of putting one guest atom in the crystal, in the lowest form found, and is positive where that costs energy. It's static unless it has the zero-point energies, of the guest and the gas alone. At a vacancy the guest may take the empty site or lie beside it, and the removed atom joins the host. A binding energy is that gained when an interstitial guest meets a vacancy that is already there. A solubility is the guests per host atom in equilibrium with 1 bar of each named gas, for an ideal gas and guests that don't meet. Above about −2 it only says how far the guest's activity must fall for the solution to be dilute, and any compound that the guest forms with the host would cap it. Values at a temperature count the guest's own harmonic vibrations and its equivalent places, but not the host's vibrations, expansion, melting or changes of phase, which can be worth a decade or two. A relaxation volume is the defect's swelling of the crystal at a fixed shape: the rise in the cell's pressure times its volume, over the bulk modulus for an even scaling of the perfect crystal. A free crystal's can differ much where the crystal is anisotropic or its atoms shift under pressure, and a small one even in sign. The strain energy is roughly what the even swelling would release, and hasn't been taken off.", "known_errors": "We found no sound measurement for this sort of guest and host, so these values are unchecked. In tests, a still finer mesh moved solution and binding energies by up to 0.07 eV (6%) in eight cases, harder datasets at 600 eV by up to 0.04 eV (1%) in six, and a self-consistent density moved five solution energies by up to 0.03 eV (1%). Seventeen metals' vacancies were within 3% of a second program's. The fine mesh's own correction can be 0.6 eV (20 to 60%), so the other methods, which borrow it, aren't wholly independent. The cell's size wasn't tested. Relaxation volumes come from the coarse mesh, and were up to 12% off for five interstitials, and probably about 20% for copper's vacancy, though one doubtful test gave 50%.", "host": {"name": "Ta", "structure": "body-centred cubic", "space_group": "Im-3m (229)", "r²SCAN lattice constants, Å": [3.308, 3.308, 3.308], "r²SCAN bulk modulus, under a uniform stretch with no relaxation, GPa": 202, "supercell": "108 sites, about 14 Å or more from their images"}, "forms": {"as an interstitial": {"solution energy, eV": {"from P₂ gas": {"static": {"r²SCAN": -0.84, "r²SCAN+rVV10": -0.98, "PBEsol": -0.63, "RPBE": -0.35}, "with zero-point energies": {"r²SCAN": -0.78, "r²SCAN+rVV10": -0.93, "PBEsol": -0.57, "RPBE": -0.3}}, "from PH₃, leaving H₂": {"static": {"r²SCAN": 0.13, "r²SCAN+rVV10": -0.01, "PBEsol": 0.44, "RPBE": 0.45}, "with zero-point energies": {"r²SCAN": -0.03, "r²SCAN+rVV10": -0.16, "PBEsol": 0.29, "RPBE": 0.31}}}, "agreement": "r²SCAN, r²SCAN+rVV10, PBEsol and RPBE put the static solution energy from P₂ gas from -0.98 to -0.35 eV, a spread of 75% of r²SCAN's value.", "log₁₀ of the solubility in this form": {"under P₂": {"100 °C": {"r²SCAN": 6.2, "r²SCAN+rVV10": 8.2, "PBEsol": 3.4, "RPBE": -0.4}, "400 °C": {"r²SCAN": 1.4, "r²SCAN+rVV10": 2.5, "PBEsol": -0.1, "RPBE": -2.2}, "800 °C": {"r²SCAN": -0.8, "r²SCAN+rVV10": -0.1, "PBEsol": -1.7, "RPBE": -3.1}}, "under PH₃ and H₂": {"100 °C": {"r²SCAN": -0.1, "r²SCAN+rVV10": 1.8, "PBEsol": -4.3, "RPBE": -4.5}, "400 °C": {"r²SCAN": 0.4, "r²SCAN+rVV10": 1.4, "PBEsol": -2.0, "RPBE": -2.1}, "800 °C": {"r²SCAN": 0.7, "r²SCAN+rVV10": 1.3, "PBEsol": -0.8, "RPBE": -0.9}}}, "r²SCAN's lowest form": {"form": "The guest lies 1.65 Å from the nearest site, which is one of Ta.", "guest's nearest atoms' distances, Å": {"Ta": [2.26, 2.26, 2.42, 2.42, 2.42, 2.42]}, "guest's Bader charge, e": -1.67, "guest's Bader volume, Å³": 16.5, "quanta of the guest's vibrations, meV": [48, 48, 70], "relaxation volume, Å³": 20.1, "strain energy of the fixed cell, eV": 0.13, "atoms around the guest (x y z from it, Å)": "Ta -2.26 0.00 0.00; Ta 2.26 0.00 0.00; Ta 0.00 -1.71 -1.71; Ta 0.00 1.71 -1.71; Ta 0.00 -1.71 1.71; Ta 0.00 1.71 1.71; Ta 1.68 0.00 -3.30; Ta 1.68 -3.30 0.00"}}, "at a vacancy": {"lone vacancy's formation energy, eV": {"r²SCAN": 3.07, "r²SCAN+rVV10": 3.19, "PBEsol": 3.2, "RPBE": 2.88}, "solution energy, with the making of the vacancy, eV": {"from P₂ gas": {"static": {"r²SCAN": -1.55, "r²SCAN+rVV10": -1.75, "PBEsol": -1.65, "RPBE": -1.0}, "with zero-point energies": {"r²SCAN": -1.55, "r²SCAN+rVV10": -1.75, "PBEsol": -1.65, "RPBE": -1.0}}, "from PH₃, leaving H₂": {"static": {"r²SCAN": -0.57, "r²SCAN+rVV10": -0.77, "PBEsol": -0.58, "RPBE": -0.2}, "with zero-point energies": {"r²SCAN": -0.79, "r²SCAN+rVV10": -0.99, "PBEsol": -0.78, "RPBE": -0.4}}}, "binding energy, eV": {"static": {"r²SCAN": 3.77, "r²SCAN+rVV10": 3.95, "PBEsol": 4.21, "RPBE": 3.53}, "with zero-point energies": {"r²SCAN": 3.83, "r²SCAN+rVV10": 4.01, "PBEsol": 4.27, "RPBE": 3.59}}, "agreement": "r²SCAN, r²SCAN+rVV10, PBEsol and RPBE put the static binding energy from 3.53 to 4.21 eV, a spread of 18% of r²SCAN's value.", "log₁₀ of the vacancies per host atom that would trap half of the guests": {"100 °C": {"r²SCAN": -52.1, "r²SCAN+rVV10": -54.5, "PBEsol": -58.0, "RPBE": -48.8}, "400 °C": {"r²SCAN": -29.3, "r²SCAN+rVV10": -30.6, "PBEsol": -32.6, "RPBE": -27.4}, "800 °C": {"r²SCAN": -18.7, "r²SCAN+rVV10": -19.5, "PBEsol": -20.8, "RPBE": -17.6}}, "log₁₀ of the solubility in this form, with vacancies in equilibrium": {"under P₂": {"100 °C": {"r²SCAN": 16.9, "r²SCAN+rVV10": 19.6, "PBEsol": 18.2, "RPBE": 9.6}, "400 °C": {"r²SCAN": 7.7, "r²SCAN+rVV10": 9.2, "PBEsol": 8.5, "RPBE": 3.7}, "800 °C": {"r²SCAN": 3.6, "r²SCAN+rVV10": 4.5, "PBEsol": 4.0, "RPBE": 1.0}}, "under PH₃ and H₂": {"100 °C": {"r²SCAN": 10.6, "r²SCAN+rVV10": 13.3, "PBEsol": 10.6, "RPBE": 5.4}, "400 °C": {"r²SCAN": 6.7, "r²SCAN+rVV10": 8.1, "PBEsol": 6.6, "RPBE": 3.8}, "800 °C": {"r²SCAN": 5.0, "r²SCAN+rVV10": 5.9, "PBEsol": 5.0, "RPBE": 3.2}}}, "in r²SCAN": {"form": "The guest is on a site of Ta, 0.0 Å from its centre.", "guest's nearest atoms' distances, Å": {"Ta": [2.83, 2.83, 2.83, 2.83, 2.83, 2.83, 2.83, 2.83, 3.32, 3.32, 3.32, 3.32, 3.32, 3.32]}, "guest's Bader charge, e": -1.35, "guest's Bader volume, Å³": 19.9, "quanta of the guest's vibrations, meV": [18, 18, 18], "relaxation volume, Å³": -5.2, "strain energy of the fixed cell, eV": 0.01, "atoms around the guest (x y z from it, Å)": "Ta 1.64 1.64 -1.64; Ta 1.64 -1.64 1.64; Ta -1.64 1.64 1.64; Ta 1.64 1.64 1.64; Ta -1.64 -1.64 -1.64; Ta 1.64 -1.64 -1.64; Ta -1.64 1.64 -1.64; Ta -1.64 -1.64 1.64; Ta 3.32 0.00 0.00; Ta 0.00 3.32 0.00; Ta 0.00 0.00 3.32; Ta 0.00 0.00 -3.32; Ta -3.32 0.00 0.00; Ta 0.00 -3.32 0.00"}}}, "run_times": ["a perfect crystal, relaxed in r²SCAN in VASP, 3 runs (1 atoms): 37 to 83 s each on 32 vCPUs (AMD EPYC, Intel Xeon).", "a perfect crystal, relaxed in PBEsol in VASP, 2 runs (1 atoms): 37 to 65 s each on 32 vCPUs (AMD EPYC, Intel Xeon).", "a perfect crystal, relaxed in RPBE in VASP, 2 runs (1 atoms): 53 to 56 s each on 32 vCPUs (AMD EPYC).", "a perfect crystal, relaxed in r²SCAN+rVV10 in VASP, 2 runs (1 atoms): 51 to 73 s each on 32 vCPUs (AMD EPYC).", "a reference gas, relaxed in r²SCAN in VASP, with its vibrations, 3 runs (2 to 4 atoms): 186 to 377 s each on 16 vCPUs (AMD EPYC).", "a reference gas, relaxed in PBEsol in VASP, with its vibrations, 3 runs (2 to 4 atoms): 65 to 195 s each on 16 vCPUs (AMD EPYC, Intel Xeon).", "a reference gas, relaxed in RPBE in VASP, with its vibrations, 3 runs (2 to 4 atoms): 90 to 153 s each on 16 vCPUs (AMD EPYC).", "a reference gas, relaxed in r²SCAN+rVV10 in VASP, with its vibrations, 3 runs (2 to 4 atoms): 446 to 859 s each on 16 vCPUs (AMD EPYC).", "single points in r²SCAN and r²SCAN+rVV10 in VASP, with Bader charges by critic2, and r²SCAN's levels on the fine mesh, 6 runs (107 to 109 atoms): 4,121 to 12,584 s each on 32 vCPUs (AMD EPYC).", "a PBEsol single point in VASP, on the coarse mesh, 6 runs (107 to 109 atoms): 1,026 to 2,012 s each on 16 vCPUs (AMD EPYC, Intel Xeon).", "a RPBE single point in VASP, on the coarse mesh, 6 runs (107 to 109 atoms): 1,278 to 1,789 s each on 16 vCPUs (AMD EPYC, Intel Xeon).", "a search for forms and paths with the learned potential PET-OMat-S 1.0, which only proposes structures (109 atoms): 253 s on 8 vCPUs (AMD EPYC).", "a search for forms and paths with the learned potential PET-MAD-S 1.6, which only proposes structures (109 atoms): 289 s on 8 vCPUs (Intel Xeon).", "the choice of the next runs, with any further paths from the learned potential PET-OMat-S 1.0, 4 runs: 2 to 3 s each on 4 vCPUs (AMD EPYC, Intel Xeon).", "a r²SCAN single point in VASP, to screen a proposed structure, 9 runs (107 to 109 atoms): 1,372 to 2,705 s each on 16 vCPUs (AMD EPYC, Intel Xeon).", "a r²SCAN relaxation in VASP, with the guest's force constants, 3 runs (108 to 109 atoms): 4,569 to 8,218 s each on 32 vCPUs (AMD EPYC, Intel Xeon).", "a r²SCAN search for a saddle in VASP, with the guest's force constants and a descent to its ends, 2 runs (109 atoms): 6,541 to 9,671 s each on 32 vCPUs (AMD EPYC, Intel Xeon).", "PBEsol single points in VASP, with and without spin, 3 runs (108 to 109 atoms): 3,067 to 3,987 s each on 16 vCPUs (AMD EPYC).", "a search for single sites' forms with the learned potential PET-MAD-S 1.6, which only proposes structures (107 atoms): 177 s on 4 vCPUs (AMD EPYC).", "a search for single sites' forms with the learned potential PET-OMat-S 1.0, which only proposes structures (107 atoms): 128 s on 4 vCPUs (AMD EPYC).", "a r²SCAN relaxation in VASP (107 atoms): 2,723 s on 32 vCPUs (AMD EPYC).", "a search for the guest's forms at a vacancy with the learned potential PET-OMat-S 1.0, which only proposes structures (108 atoms): 103 s on 8 vCPUs (Intel Xeon).", "a search for the guest's forms at a vacancy with the learned potential PET-MAD-S 1.6, which only proposes structures (108 atoms): 243 s on 8 vCPUs (AMD EPYC)."]}